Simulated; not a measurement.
{"property": "migration barrier, by several methods", "host": "Ge", "host_structure": "diamond-cubic", "defect": "interstitial He", "charge": 0, "unpaired_electrons": 0, "definition": "The highest point of the lowest path that was found on which the guest can travel without end in at least one direction, counted from the defect's lowest form (a form is a relaxed local minimum), at a fixed charge and spin. As for diffusion in equilibrium, the path needn't pass through that form, though a guest that starts there has to get out of it first. The guest may take a host atom's site while that atom stays beside it (within 3.3 Å for the lowest form, unless the path has a lower one, and about 4.7 Å on the way, or 0.3 Å more in the larger cell). It leaves out the energy to form the defect, and any trapping at others. That path is r²SCAN's, for travel in all three dimensions. Only this charge was tried. It needn't be the stable one at a given Fermi level.", "in_every_method": "The structures are r²SCAN's, in fixed supercells on the host's r²SCAN lattice, and the other methods' values are at those. A method shares the doubts of those that it builds on. There is no zero-point, thermal or spin–orbit term, and the two functionals have no added dispersion term. The values are for supercells with no spin polarisation, and a state with opposite moments on two parts of the defect can be lower.", "check_against_measurements": "The measured barriers were of guests and vacancies, mostly in silicon, all under 2.1 eV, and none of a halogen. RPA+ and CCSD(T) came no nearer than r²SCAN. The search can miss a lower form or path, which no later method would mend, and a measured barrier can include trapping or be along a harder direction.", "methods": [{"method": "r²SCAN", "program": "dft", "how": "Plane-wave PAW DFT, on the host's r²SCAN lattice, with the supercell fixed and all atoms free. Forms were relaxed from many starts and joined by climbing-image elastic bands, in r²SCAN at 420 eV, in 64 sites with 2×2×2 k-points. The search then went on from its low forms and hops in 216 sites with one mean-value k-point. In all it took 30 relaxations and 9 bands in r²SCAN. r²SCAN's barrier is from single points on the deciding structures, at 520 eV with 2×2×2 k-points. Those runs were made earlier, and aren't among the times below.", "known_error": "It missed 20 measured barriers in covalent semiconductors by 0.11 eV on average (at worst 0.75 too low).", "barrier_eV": 0.62}, {"method": "HSE06", "program": "dft", "how": "r²SCAN's value, plus the change from r²SCAN to HSE06 in self-consistent single points, in 64 sites at 520 eV with 2×2×2 k-points.", "known_error": "It missed 20 measured barriers in covalent semiconductors by 0.14 eV on average (at worst 0.76 too low).", "barrier_eV": 0.6}, {"method": "RPA+ on r²SCAN's orbitals", "program": "dft", "how": "r²SCAN's value, plus the change from r²SCAN to exact exchange with random-phase correlation and a local short-range correction, evaluated once on r²SCAN's orbitals. That is for the whole cell of 64 sites at 500 eV, without the cores' correlation, at the one k-point (½, ½, 0).", "known_error": "It missed 19 measured barriers in covalent semiconductors by 0.11 eV on average (at worst 0.78 too low). Another k-point moved its change by up to 0.24 eV in a test with a small gap, and by 0.03 or less in four others.", "barrier_eV": 0.62, "each_run_with_its_scf": ["30.3 minutes on 32 vCPUs, with 25 GiB", "33.4 minutes on 32 vCPUs, with 25 GiB"]}, {"method": "RPA+ on HSE06's orbitals", "program": "dft", "how": "HSE06's value, plus the change from HSE06 to exact exchange with random-phase correlation and a local short-range correction, evaluated once on HSE06's orbitals. That is for the whole cell of 64 sites at 500 eV, without the cores' correlation, at the one k-point (½, ½, 0).", "known_error": "It missed 20 measured barriers in covalent semiconductors by 0.11 eV on average (at worst 0.77 too low). Other k-points moved its change by up to 0.05 eV in five hops in Si and Ge.", "barrier_eV": 0.62, "each_run_with_its_scf": ["46.2 minutes on 32 vCPUs, with 33 GiB", "43.4 minutes on 32 vCPUs, with 33 GiB"]}, {"method": "CCSD(T) embedded in RPA+", "program": "dft", "how": "The value in RPA+ on HSE06's orbitals, plus the change when coupled cluster with singles, doubles and perturbative triples replaces it for a region around the defect, in the same cell and at the same k-point. It keeps about 8 to 11 virtual natural orbitals for each occupied one, with an MP2 correction for more. The rest of the crystal stays in RPA+.", "known_error": "It missed 20 measured barriers in covalent semiconductors by 0.11 eV on average (at worst 0.73 too low). A larger region or more virtual orbitals moved it by up to 0.03 eV in five simple closed-shell hops.", "why_null": "It wasn't run, since a region of whole shells, with all the nearest neighbours of the atoms that change, would have over about 48 occupied orbitals, the limit that was set for these machines' memory.", "barrier_eV": null}], "structures": {"about": "r²SCAN's places in the smaller cell, in Å, of the atoms near the change, at the minimum and then at the saddle, where like atoms are paired by nearness. The saddle needn't lie beside the minimum, so the arrows needn't show a single hop, and an atom's periodic image may be nearer to the guest than the place that is shown.", "unit_cell_ang": [[5.675, 0.0, 0.0], [0.0, 5.675, 0.0], [0.0, 0.0, 5.675]], "supercell_ang": [[0.0, -11.35, 0.0], [-11.35, 0.0, 0.0], [0.0, 0.0, -11.35]], "atoms": ["He 0.00 0.00 0.00 → -0.71 0.71 0.71", "Ge -1.45 -1.45 1.44 → -1.46 -1.47 1.46", "Ge 1.45 1.45 1.45 → 1.47 1.46 1.46", "Ge -2.85 0.00 0.00 → -2.89 -0.04 -0.04", "Ge 0.00 2.85 0.00 → 0.04 2.89 -0.04", "Ge 0.00 0.00 2.85 → 0.04 -0.04 2.89", "Ge -1.45 1.45 -1.45 → -1.46 1.46 -1.47", "Ge 1.45 -1.45 -1.45 → 1.40 -1.40 -1.40", "Ge 0.00 0.00 -2.85 → -0.02 0.02 -2.84", "Ge 2.85 0.00 0.00 → 2.84 0.02 0.02", "Ge 0.00 -2.85 0.00 → -0.02 -2.84 0.02"]}, "run_times": ["r²SCAN single point, in the DFT code, 2 runs (65 atoms): 28 to 38 s each on 16 vCPUs (AMD EPYC).", "HSE06 single point, in the DFT code, 2 runs (65 atoms): 312 to 510 s each on 16 vCPUs (AMD EPYC).", "RPA+ single point on r²SCAN's orbitals, in the DFT code, 2 runs (65 atoms): 1,822 to 2,002 s each on 32 vCPUs (AMD EPYC).", "RPA+ single point on HSE06's orbitals, in the DFT code, 2 runs (65 atoms): 2,605 to 2,776 s each on 32 vCPUs (AMD EPYC)."]}